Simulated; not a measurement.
{"series": "Pairs of a vacancy of F with a defect on a site of Ca in fluorite-type CaF2, at the charge -1", "what_changes": "the partner", "about": "These values are gathered from the members' own records, and the series may have further members that aren't given here. A pair of members is compared in the methods that have both. The methods disagree on it if two put it in opposite orders, each by more than any stated margin, and it's otherwise too close to tell if one is within that margin. Signs are counted likewise. A percentage is null where the mean size is within the margin. Agreement between methods doesn't show that they're right.", "quantities": [{"quantity": "the relaxation volume with the Fermi level tied to the valence band's edge, in Å³", "methods_and_checks": ["Plane-wave PAW DFT, from supercells' stresses, with each method on its own lattice. Against measurements, and as a share of their mean size, HSE06 missed the volumes of 12 dopants in Si, Ge, GaAs and diamond by 20% on average, the pressure shifts of 16 levels in Si, Ge, GaAs and InP by 19%, and the traceless dipoles of 6 defects in Si and diamond by 26%, with every clear sign right. Most of those levels' shifts are largely the band's own. No other host was checked, and so no oxide or nitride."], "members": [{"member": "La on a site of Ca", "HSE06": 19.4, "DD-r²SCAN": 18.9, "r²SCAN": 18.4}, {"member": "Na on a site of Ca", "HSE06": 5.9, "DD-r²SCAN": 5.0, "r²SCAN": 4.8}, {"member": "Y on a site of Ca", "HSE06": 9.6, "DD-r²SCAN": 9.2, "r²SCAN": 8.9}, {"member": "a vacancy of Ca", "HSE06": 10.6, "DD-r²SCAN": 9.9, "r²SCAN": 9.1}], "agreement": {"margin": 0.7, "all methods": {"on_each_member's_sign": {"agree": 4, "disagree": 0}, "on_each_pair's_order": {"agree": 5, "disagree": 0, "too_close_to_tell": 1}}, "DD-r²SCAN against HSE06": {"on_each_member's_sign": {"agree": 4, "disagree": 0}, "on_each_pair's_order": {"agree": 5, "disagree": 0, "too_close_to_tell": 1}, "mean_difference": -0.625, "mean_absolute_difference_as_percent_of_the_mean_size": 5.5, "mean_absolute_difference_in_changes_between_members_as_percent_of_their_mean_size": 4.1}, "r²SCAN against HSE06": {"on_each_member's_sign": {"agree": 4, "disagree": 0}, "on_each_pair's_order": {"agree": 5, "disagree": 0, "too_close_to_tell": 1}, "mean_difference": -1.07, "mean_absolute_difference_as_percent_of_the_mean_size": 9.5, "mean_absolute_difference_in_changes_between_members_as_percent_of_their_mean_size": 6.0}}}]}